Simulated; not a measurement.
{"material": "Fddd Sc₂Te₃(001) on F-43m InP(110)", "family": "junctions of semiconductors and insulators", "design": {"substrate": "InP", "film": "Sc2Te3", "fit": 1}, "method": "One abrupt interface between two stoichiometric slabs in vacuum, at 0 K, with the film strained to the substrate. Indices are on the axes of each space group's standard setting. Each crystal was relaxed beforehand in r²SCAN+rVV10 in VASP. The learned potential PET-MAD ranked its faces and endings, and with D3 chose the arrangement, and but for magnetic metals and some other magnets set the film's thinning and inner displacements and each slab's far face, which DFT holds as they are. r²SCAN+rVV10 in our DFT code (PAW, 480 eV, dipole correction) relaxed up to 6 Å on each side of the interface, and the same atoms of each slab alone, for up to three pairs of endings. The values are those of the pair with the highest work of separation less the cost of its two cuts, which is the potential's less what the bare slabs gain in DFT. Band edges are those of the unstrained bulk crystals in HSE06, plus any spin–orbit shift from r²SCAN in VASP, lined up by the atoms' potentials in each slab's middle, and followed to the interface along any field there.", "check_against_measurements": {"summary": "The valence offsets were compared with published measurements on 103 pairs, whatever face was measured, and the conduction offsets on 40, many of them derived from measured gaps. They were 0.91 and 0.93 eV off (root mean square). Half of the valence offsets were within 0.38 eV, but 19 missed by over 1 eV, and the worst by 3.9 eV. Sorted afterwards, those with a face that is said to be made neutral by a partly filled plane, or with a warning of a field, did no better than predicting no change, and those with a gap of over 6 eV were about 1.2 eV off. The work and the dipole are unchecked. About a fifth of the library was added after this comparison: most of its magnets, ordered alloys and semimetals, every crystal of over 24 atoms, and those with Pr, Nd or a noble gas.", "properties": {"valence offset": {"bar": "missed, with a mean error in a change of 0.92 eV, against a bar of 0.35 and 1.76 for predicting no change", "least_change_taken_as_resolved": "0.95 eV"}, "conduction offset": {"bar": "missed, with a mean error in a change of 0.70 eV, against a bar of 0.35 and 1.42 for predicting no change", "least_change_taken_as_resolved": "0.95 eV"}}}, "known_limit": "Our DFT code often warns that a k-mesh, which is shifted off Γ, lacks the crystal's symmetry. For 107 bulk crystals with that warning, the HSE06 gaps were within 0.1 eV of VASP's. Its effect on the slabs is untested.", "warnings": ["Nothing tests how far the two crystals would react in time, or whether this interface could be grown. Other faces, endings or oxygen contents can give very different values."], "caution": "Some of these results are doubtful; see the notes after them.", "substrate": {"formula": "InP", "space_group": "F-43m", "lattice_lengths_A": [5.886, 5.886, 5.886], "face": "(110)", "cells_in_the_ending": 1, "outer_planes_before_relaxing": "InP, InP at 2.1 Å", "on_the_relaxed_bare_face": "each element's outermost atom lies at a depth of 0.0 Å for P and 0.7 Å for In", "hse06_gap_eV": 1.38, "r2scan_rvv10_gap_without_spin_orbit_coupling_eV": 1.06, "spin_orbit_coupling_included": true, "bare_ionisation_energy_eV": 5.62, "bare_electron_affinity_eV": 4.23}, "film": {"formula": "Sc2Te3", "space_group": "Fddd", "lattice_lengths_A": [8.261, 11.688, 24.725], "face": "(001)", "cells_in_the_ending": 1, "outer_planes_before_relaxing": "ScTe₂, Sc₂Te₂ at 2.1 Å", "on_the_relaxed_bare_face": "each element's outermost atom lies at a depth of 0.0 Å for Te and 0.5 Å for Sc", "note": "The lattice lengths are the unstrained crystal's, and the bare levels the strained film's.", "hse06_gap_eV": 0.33, "r2scan_rvv10_gap_without_spin_orbit_coupling_eV": 0.25, "spin_orbit_coupling_included": true, "bare_ionisation_energy_eV": 4.75, "bare_electron_affinity_eV": 4.43}, "fit": "1 cell of Sc₂Te₃(001) on 2 of InP(110), with [1-10] along [1-1-2], in 49.0 Å² and 84 atoms; the film is strained by +0.8% and +0.7% in the plane and −0.2% along its normal", "values": {"valence_offset_eV": 0.84, "conduction_offset_eV": -0.21, "work_of_separation_J_per_m2": 1.0, "shortest_distance_across_A": 2.78, "interface_dipole_eV": -0.02, "alignment": "straddling (type I), with the lower conduction edge in Sc₂Te₃ and the higher valence edge in Sc₂Te₃"}, "standard_errors": {}, "definitions": {"valence_offset_eV": "The film's valence edge less the substrate's.", "conduction_offset_eV": "The film's conduction edge less the substrate's.", "work_of_separation_J_per_m2": "The energy to part the interface into two relaxed slabs, with the film still strained.", "shortest_distance_across_A": "The shortest distance between an atom of the substrate and one of the film.", "interface_dipole_eV": "How far joining raises the film's levels against the substrate's, from where a common vacuum level puts them."}, "search": ["the learned potential PET-MAD, with D3's dispersion, relaxed 32 placings, and has a work of separation of 1.02 J/m² for this one", "InP ends, before relaxing and in one cell of its face, in InP, InP at 2.1 Å", "Sc₂Te₃ ends, before relaxing and in one cell of its face, in ScTe₂, Sc₂Te₂ at 2.1 Å"], "other_endings": [], "bonding": "shortest distance across 2.78 Å (Sc–P, the film's atom first); contacts within 1.17 times their covalent radii and 0.7 Å of both atoms' shortest: Sc–P 4.1 per nm² at 2.78 Å, Te–In 4.1 per nm² at 2.83–2.93 Å, Sc–In 2.0 per nm² at 3.06 Å", "structure": {"cell_A": [[4.162, 5.886, 0.0], [-4.162, 5.886, 0.0], [0.0, 0.0, 60.48]], "symbols": "In P In P In P In P In P In P In P In P In P In P In P In P In P In P In P In P In P In P In P In P In P In P Te Te Sc Sc Te Te Sc Sc Te Te Te Te Sc Sc Te Te Sc Sc Te Te Te Te Sc Sc Te Te Sc Sc Te Te Te Te Sc Sc Te Te Sc Sc Te Te", "substrate_atoms": 44, "positions_from_the_learned_potential_A": [[-0.0, 11.35, 8.01], [2.08, 4.23, 7.35], [-2.08, 8.82, 9.57], [0.0, 1.47, 9.67], [0.0, 11.75, 11.76], [2.08, 4.38, 11.7], [2.08, 2.94, 13.81], [0.0, 1.47, 13.81], [0.0, 0.0, 15.89], [2.08, 4.41, 15.89], [2.08, 2.94, 17.97], [0.0, 1.47, 17.97], [0.0, 0.0, 20.05], [2.08, 4.41, 20.05], [2.08, 2.94, 22.13], [0.0, 1.47, 22.13], [-0.0, 11.74, 24.2], [2.06, 4.39, 24.24], [1.98, 2.95, 26.37], [-0.0, 1.35, 26.33], [-0.01, 11.47, 28.32], [1.94, 4.29, 28.53], [-0.0, 5.47, 8.01], [-2.08, 4.23, 7.35], [2.08, 8.82, 9.57], [0.0, 7.35, 9.67], [0.0, 5.87, 11.76], [-2.08, 4.38, 11.7], [-2.08, 2.94, 13.81], [0.0, 7.36, 13.81], [0.0, 5.89, 15.89], [-2.08, 4.41, 15.89], [-2.08, 2.94, 17.97], [0.0, 7.36, 17.97], [0.0, 5.89, 20.05], [-2.08, 4.41, 20.05], [-2.08, 2.94, 22.13], [0.0, 7.36, 22.13], [-0.0, 5.88, 24.17], [-2.06, 4.39, 24.24], [-1.99, 2.95, 26.37], [-0.0, 7.52, 26.12], [-0.0, 5.87, 27.93], [-1.95, 4.3, 28.53], [-2.09, 4.02, 53.13], [2.06, 4.38, 53.13], [2.07, 7.15, 52.59], [-0.01, 4.2, 51.1], [-0.13, 7.13, 50.89], [0.1, 1.27, 50.89], [-0.02, 10.09, 51.1], [2.07, 7.14, 48.91], [2.08, 4.23, 48.98], [-2.11, 4.17, 48.98], [-0.03, 1.25, 46.9], [-0.0, 7.15, 46.9], [-0.01, 10.08, 46.88], [2.06, 7.14, 44.86], [-2.08, 4.2, 44.85], [2.06, 4.2, 44.85], [-2.1, 7.14, 44.85], [-0.01, 10.09, 42.83], [-0.03, 7.16, 42.8], [-0.0, 1.25, 42.81], [2.07, 4.19, 40.73], [-2.11, 4.21, 40.73], [-2.09, 7.14, 40.71], [-0.02, 10.09, 38.69], [-0.02, 1.25, 38.68], [-0.0, 7.15, 38.68], [-0.02, 4.2, 38.68], [-2.1, 7.14, 36.65], [-2.09, 4.21, 36.64], [2.05, 4.2, 36.64], [0.0, 7.14, 34.61], [0.0, 1.27, 34.59], [-0.01, 4.2, 34.56], [-2.05, 7.12, 32.57], [2.09, 4.2, 32.55], [-2.1, 4.18, 32.54], [2.04, 7.12, 32.57], [-0.01, 4.23, 30.52], [-0.01, 1.35, 30.61], [-0.0, 7.25, 30.52]], "relaxed_positions_A": [[-0.0, 11.35, 8.01], [2.08, 4.23, 7.35], [-2.08, 8.82, 9.57], [0.0, 1.47, 9.67], [0.0, 11.75, 11.76], [2.08, 4.38, 11.7], [2.08, 2.94, 13.81], [0.0, 1.47, 13.81], [0.0, 0.0, 15.89], [2.08, 4.41, 15.89], [2.08, 2.94, 17.97], [0.0, 1.47, 17.97], [0.0, 0.0, 20.05], [2.08, 4.41, 20.05], [2.08, 2.94, 22.13], [0.0, 1.47, 22.13], [-0.0, 11.74, 24.2], [2.06, 4.39, 24.24], [1.98, 2.95, 26.37], [-0.0, 1.35, 26.33], [-0.01, 11.47, 28.32], [1.94, 4.29, 28.53], [-0.0, 5.47, 8.01], [-2.08, 4.23, 7.35], [2.08, 8.82, 9.57], [0.0, 7.35, 9.67], [0.0, 5.87, 11.76], [-2.08, 4.38, 11.7], [-2.08, 2.94, 13.81], [0.0, 7.36, 13.81], [0.0, 5.89, 15.89], [-2.08, 4.41, 15.89], [-2.08, 2.94, 17.97], [0.0, 7.36, 17.97], [0.0, 5.89, 20.05], [-2.08, 4.41, 20.05], [-2.08, 2.94, 22.13], [0.0, 7.36, 22.13], [-0.0, 5.88, 24.17], [-2.06, 4.39, 24.24], [-1.99, 2.95, 26.37], [-0.0, 7.52, 26.12], [-0.0, 5.87, 27.93], [-1.95, 4.3, 28.53], [-2.09, 4.02, 53.13], [2.06, 4.38, 53.13], [2.07, 7.15, 52.59], [-0.01, 4.2, 51.1], [-0.13, 7.13, 50.89], [0.1, 1.27, 50.89], [-0.02, 10.09, 51.1], [2.07, 7.14, 48.91], [2.08, 4.23, 48.98], [-2.11, 4.17, 48.98], [-0.03, 1.25, 46.9], [-0.0, 7.15, 46.9], [-0.01, 10.08, 46.88], [2.06, 7.14, 44.86], [-2.08, 4.2, 44.85], [2.06, 4.2, 44.85], [-2.1, 7.14, 44.85], [-0.01, 10.09, 42.83], [-0.03, 7.16, 42.8], [-0.0, 1.25, 42.81], [2.07, 4.19, 40.73], [-2.11, 4.21, 40.73], [-2.09, 7.14, 40.71], [-0.02, 10.09, 38.69], [-0.02, 1.25, 38.68], [-0.0, 7.15, 38.68], [-0.02, 4.2, 38.68], [-2.1, 7.14, 36.65], [-2.09, 4.21, 36.64], [2.05, 4.2, 36.64], [0.0, 7.14, 34.61], [0.0, 1.27, 34.59], [-0.01, 4.2, 34.56], [-2.05, 7.12, 32.57], [2.09, 4.2, 32.55], [-2.1, 4.18, 32.54], [2.04, 7.12, 32.57], [-0.01, 4.23, 30.52], [-0.01, 1.35, 30.61], [-0.0, 7.25, 30.52]], "largest_force_eV_per_A": 0.073}, "notes_on_the_results": {"warnings": ["r²SCAN all but closes Sc₂Te₃'s gap, so its edges are less sure."]}, "run_times": ["structure search with the learned potential PET-MAD and D3 (84 atoms): 146 s on 16 vCPUs (AMD EPYC).", "r²SCAN+rVV10 potentials and edges of a bulk crystal in our DFT code, 2 runs (2 to 20 atoms): 13 to 26 s each on 16 vCPUs (Intel Xeon).", "HSE06 band edges of a bulk crystal in our DFT code (2 atoms): 19 s on 16 vCPUs (Intel Xeon).", "HSE06 band edges of a bulk crystal in our DFT code (20 atoms): 36 s on 60 vCPUs (AMD EPYC).", "r²SCAN+rVV10 relaxation of a slab in our DFT code, 3 runs (40 to 84 atoms): 56 to 103 s each on 16 vCPUs (AMD EPYC, Intel Xeon).", "r²SCAN+rVV10 single point of a slab in our DFT code, 3 runs (40 to 84 atoms): 25 to 72 s each on 16 vCPUs (AMD EPYC)."]}